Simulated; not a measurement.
{"formula": "Sc4MgGe4", "space_group": "Pnma", "property": "Bader charges", "method": {"name": "r²SCAN, with Bader's analysis of the density", "program": "our DFT code", "known_error": "In our tests on over 100 crystals, our DFT code's and VASP's mean charges of an element differed by 0.01 e in the median, and by about 0.3 e at most, in perchlorates, where our DFT code's match a calculation with all the electrons."}, "notes": ["Sites are numbered by element in the order of the structure's list, and are given only where an element's atoms differ by 0.05 e or more.", "A Bader charge is not an oxidation state: in a salt it's usually smaller, and in an alloy it also counts how the atoms share the space.", "Our own script averages the atoms' charges, and gives any maximum of the density on a bond between two like atoms of a non-metal or metalloid to those atoms.", "Electrons between the atoms, as in an electride, count as an atom's unless the density has a maximum there."], "structure": {"cell": {"a": 6.83, "b": 13.877, "c": 7.304}, "sites": [["Sc", "8d", 0.0059, 0.093, 0.1813], ["Sc", "8d", 0.164, 0.1249, 0.6754], ["Mg", "4c", 0.3347, 0.25, 0.01], ["Ge", "4c", 0.2064, 0.25, 0.3608], ["Ge", "4c", 0.4658, 0.25, 0.6025], ["Ge", "8d", 0.1779, 0.5357, 0.4633]], "relaxed_in": "r²SCAN", "starting_structure": "a guess, made by putting other elements into another crystal's structure, and relaxing or resizing it with learned potentials"}, "values": {"mean_charges_e": {"Sc": 1.49, "Mg": 1.57, "Ge": -1.88}, "charges_of_unlike_sites_e": {"Sc1": 1.52, "Sc2": 1.47, "Ge1": -1.84, "Ge2": -1.93, "Ge3": -1.88}, "mean_basin_volumes_Å3": {"Sc": 12.1, "Mg": 6.1, "Ge": 29.6}}, "ground_state": {"method": "r²SCAN", "program": "our DFT code", "energy_above_hull_meV_per_atom": 0, "magnetic_order": "none"}, "run_times": {"this_property": ["Our DFT code, r²SCAN single point with Bader charges (36 atoms, 144 k-points): 85 s on 16 vCPUs (Intel Xeon)."]}}